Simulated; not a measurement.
{"formula": "Fr3MnH5", "space_group": "I4/mcm", "property": "orbital make-up of the electronic states", "method": {"name": "r²SCAN+rVV10, with Löwdin's projections of the states", "program": "our DFT code", "known_error": "In our tests on 61 crystals, our DFT code and VASP agreed within 0.05 eV on a centre and 1 point on a share nine times in ten, but another choice of orbitals often changes a share by 10 to 60% of itself, and typically moves a centre by 0.1 eV, or by 0.3 for an early metal's d and 0.7 for a metal's p."}, "notes": ["Our DFT code projects the states on free atoms' orbitals, made orthogonal by Löwdin's method, and our own script averages over energy, so counts and shares are approximate.", "A shell's centre is the mean energy of the middle 80% of its filled states, over all its element's atoms, and its marks are the means around their 10% and 90% points. Its count includes its share of the bonds, so a formally empty shell has one too.", "Energies are from the valence-band top, and states are counted down to −12 eV. A shell may have gaps between its marks, so its centre is a mean and needn't be a level. Weight in a distant band can pull a mark far out, and the centre too.", "The shares of the highest filled and the lowest empty state are means over any states that are degenerate with them. Those within 0.3 eV can differ, since a flatter band nearby can outweigh that state.", "The rest of the states lies in shells that aren't named, such as most elements' outer s, or in no orbital, as between the atoms. At the lowest empty state it is so large that the named shells are a poor description. Most metals' empty p shells aren't projected on, so their neighbours' counts and shares take in part of that weight.", "The values leave out spin–orbit coupling.", "The remaining notes are on the crystal's structure and ground state.", "Nearly all the compounds of Fr from which the hull is built are copies of like elements' compounds, so a missing competing phase is likelier than usual.", "Without a U, the gap in r²SCAN+rVV10 of a compound with moments on an open d shell can be several times too narrow.", "r²SCAN+rVV10 can choose the wrong magnetic order, or give one to a crystal that really has none."], "structure": {"cell": {"a": 8.357, "c": 12.608}, "sites": [["Fr", "4a", 0, 0, 0.25], ["Fr", "8h", 0.181, 0.681, 0], ["Mn", "4b", 0, 0.5, 0.25], ["H", "4c", 0, 0, 0], ["H", "16l", 0.1206, 0.6206, 0.333]], "relaxed_in": "r²SCAN+rVV10", "starting_structure": "a guess, made by putting other elements into another crystal's structure, with its cell estimated from like compounds, by learned potentials and a fit to DFT's volumes"}, "values": {"filled_shells": {"Mn 3d": {"electrons_per_atom": 5.3, "centre_eV": -2.71, "lower_mark_eV": -3.7, "upper_mark_eV": -0.8}, "H 1s": {"electrons_per_atom": 1.6, "centre_eV": -2.16, "lower_mark_eV": -4.4, "upper_mark_eV": -0.6}}, "shares_within_0.3_eV_of_the_valence_band_top_percent": {"H 1s": 84, "the rest": 15}, "shares_within_0.3_eV_of_the_conduction_band_bottom_percent": {"Mn 3d": 59, "H 1s": 3, "the rest": 37}, "shares_of_the_highest_filled_state_percent": {"H 1s": 90, "the rest": 10}, "shares_of_the_lowest_empty_state_percent": {"Mn 3d": 46, "the rest": 54}}, "ground_state": {"method": "r²SCAN+rVV10", "program": "our DFT code", "energy_above_hull_meV_per_atom": 0, "magnetic_order": "antiferromagnetic"}, "run_times": {"this_property": ["Our DFT code, r²SCAN+rVV10 single point with density of states (36 atoms, 3×3×3 k-mesh, 245-point k-mesh for the density of states, spin-polarised): 7.3 min on 16 vCPUs (Intel Xeon)."]}}